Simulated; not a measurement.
{"formula": "Sc5TiRu6", "space_group": "Immm", "property": "orbital make-up of the electronic states", "method": {"name": "r²SCAN, with Löwdin's projections of the states", "program": "our DFT code", "known_error": "In our tests on 61 crystals, our DFT code and VASP agreed within 0.05 eV on a centre and 1 point on a share nine times in ten, but another choice of orbitals often changes a share by 10 to 60% of itself, and typically moves a centre by 0.1 eV, or by 0.3 for an early metal's d and 0.7 for a metal's p."}, "notes": ["Our DFT code projects the states on free atoms' orbitals, made orthogonal by Löwdin's method, and our own script averages over energy, so counts and shares are approximate.", "A shell's centre is the mean energy of the middle 80% of its filled states, over all its element's atoms, and its marks are the means around their 10% and 90% points. Its count includes its share of the bonds, so a formally empty shell has one too.", "Energies are from the Fermi level, and states are counted down to −12 eV, or −17 for Sc 3d and Ti 3d. A shell may have gaps between its marks, so its centre is a mean and needn't be a level. Weight in a distant band can pull a mark far out, and the centre too.", "Densities of states are of both spins, and are converged to about 5%, except beside narrow peaks and in dips. Those at the Fermi level are averaged over about 0.1 eV, so beside a steep edge they take in its tail.", "The rest of the states lies in shells that aren't named, such as most elements' outer s, or in no orbital, as between the atoms. Most metals' empty p shells aren't projected on, so their neighbours' counts and shares take in part of that weight.", "The d shell of Sc is wide enough to take in part of the neighbours' states, so its weight in the filled states and at the Fermi level can be too high."], "structure": {"cell": {"a": 4.484, "b": 6.346, "c": 13.437}, "sites": [["Sc", "2a", 0, 0, 0], ["Sc", "4i", 0, 0, 0.3334], ["Sc", "4j", 0.5, 0, 0.1661], ["Ti", "2d", 0.5, 0, 0.5], ["Ru", "4h", 0, 0.24, 0.5], ["Ru", "8l", 0, 0.2554, 0.1626]], "relaxed_in": "r²SCAN", "starting_structure": "a guess, made by putting other elements into another crystal's structure, and relaxing or resizing it with learned potentials"}, "values": {"filled_shells": {"Sc 3d": {"electrons_per_atom": 1.8, "centre_eV": -1.87, "lower_mark_eV": -3.3, "upper_mark_eV": -0.4}, "Ti 3d": {"electrons_per_atom": 2.7, "centre_eV": -1.97, "lower_mark_eV": -3.3, "upper_mark_eV": -0.5}, "Ru 4d": {"electrons_per_atom": 7.5, "centre_eV": -1.8, "lower_mark_eV": -3.2, "upper_mark_eV": -0.5}}, "states_at_the_fermi_level_per_eV_per_atom": 0.66, "mean_states_per_eV_per_atom_in_ranges_from_the_fermi_level": {"−1.5 to 0 eV": 1.41, "−0.3 to 0 eV": 0.99, "0 to 0.3 eV": 0.56, "0 to 1.5 eV": 0.3}, "shares_at_the_fermi_level_percent": {"Ru 4d": 44, "Sc 3d": 27, "Ti 3d": 7, "the rest": 22}, "states_at_the_fermi_level_per_eV_per_atom_of_its_element": {"Sc 3d": 0.42, "Ti 3d": 0.58, "Ru 4d": 0.58}}, "ground_state": {"method": "r²SCAN", "program": "our DFT code", "energy_above_hull_meV_per_atom": 7, "magnetic_order": "none"}, "notes_on_the_results": {"notes": ["Within 1.5 eV of the Fermi level the density of states, per eV and atom and averaged over about 0.1 eV, is highest (1.89) at −0.95 eV. Within 1.5 eV of the Fermi level it is lowest (0.13) at +1.30 eV."]}, "run_times": {"this_property": ["Our DFT code, r²SCAN single point with density of states (12 atoms, 8×8×8 k-mesh, 16×16×16 k-mesh for the density of states): 2.2 min on 16 vCPUs (Intel Xeon)."]}}